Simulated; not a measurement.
{"material": "P-4m2 InGaP₂(001) [zincblende (100)] on Pbca PdS₂(001)", "family": "junctions of semiconductors and insulators", "design": {"substrate": "PdS2", "film": "InGaP2", "fit": 1}, "method": "One abrupt interface between two stoichiometric slabs in vacuum, at 0 K, with the film strained to the substrate. Indices are on the axes of each space group's standard setting. Each crystal was relaxed beforehand in r²SCAN+rVV10 in VASP. The learned potential PET-MAD ranked its faces and endings, and with D3 chose the arrangement, and but for magnetic metals and some other magnets set the film's thinning and inner displacements and each slab's far face, which DFT holds as they are. r²SCAN+rVV10 in our DFT code (PAW, 480 eV, dipole correction) relaxed up to 6 Å on each side of the interface, and the same atoms of each slab alone, for up to three pairs of endings. The values are those of the pair with the highest work of separation less the cost of its two cuts, which is the potential's less what the bare slabs gain in DFT. Band edges are those of the unstrained bulk crystals in HSE06, plus any spin–orbit shift from r²SCAN in VASP, lined up by the atoms' potentials in each slab's middle, and followed to the interface along any field there.", "check_against_measurements": {"summary": "The valence offsets were compared with published measurements on 103 pairs, whatever face was measured, and the conduction offsets on 40, many of them derived from measured gaps. They were 0.91 and 0.93 eV off (root mean square). Half of the valence offsets were within 0.38 eV, but 19 missed by over 1 eV, and the worst by 3.9 eV. Sorted afterwards, those with a face that is said to be made neutral by a partly filled plane, or with a warning of a field, did no better than predicting no change, and those with a gap of over 6 eV were about 1.2 eV off. The work and the dipole are unchecked. About a fifth of the library was added after this comparison: most of its magnets, ordered alloys and semimetals, every crystal of over 24 atoms, and those with Pr, Nd or a noble gas.", "properties": {"valence offset": {"bar": "missed, with a mean error in a change of 0.92 eV, against a bar of 0.35 and 1.76 for predicting no change", "least_change_taken_as_resolved": "0.95 eV"}, "conduction offset": {"bar": "missed, with a mean error in a change of 0.70 eV, against a bar of 0.35 and 1.42 for predicting no change", "least_change_taken_as_resolved": "0.95 eV"}}}, "warnings": ["Under this face, InGaP₂'s ordered cell has planes with unlike shares of In and Ga, where a random alloy's are alike. So its bare levels and the values belong to this ordering and ending, and needn't be the alloy's.", "InGaP₂ is a small ordered cell, which stands for a crystal whose mixed atoms are usually disordered. Its gap and band edges may differ from a random one's by a few tenths of an eV.", "Nothing tests how far the two crystals would react in time, or whether this interface could be grown. Other faces, endings or oxygen contents can give very different values."], "caution": "Some of these results are doubtful; see the notes after them.", "substrate": {"formula": "PdS2", "space_group": "Pbca", "lattice_lengths_A": [5.48, 5.559, 7.543], "face": "(001)", "cells_in_the_ending": 1, "outer_planes_before_relaxing": "S₂, Pd₂ at 0.6 Å, S₂ at 1.2 Å", "on_the_relaxed_bare_face": "each element's outermost atom lies at a depth of 0.0 Å for S and 0.7 Å for Pd", "hse06_gap_eV": 0.91, "r2scan_rvv10_gap_without_spin_orbit_coupling_eV": 0.12, "spin_orbit_coupling_included": true, "bare_ionisation_energy_eV": 5.35, "bare_electron_affinity_eV": 4.44}, "film": {"formula": "InGaP2", "space_group": "P-4m2", "lattice_lengths_A": [3.985, 3.985, 5.709], "face": "(001)", "cells_in_the_ending": 2, "outer_planes_before_relaxing": "In, P₂ at 1.5 Å, Ga₂ at 2.9 Å", "on_the_relaxed_bare_face": "each element's outermost atom lies at a depth of 0.0 Å for In, 0.4 Å for P and 1.8 Å for Ga", "note": "The lattice lengths are the unstrained crystal's, and the bare levels the strained film's.", "hse06_gap_eV": 1.78, "r2scan_rvv10_gap_without_spin_orbit_coupling_eV": 1.39, "spin_orbit_coupling_included": true, "bare_ionisation_energy_eV": 4.75, "bare_electron_affinity_eV": 2.97}, "fit": "2 cells of InGaP₂(001) on 1 of PdS₂(001), with [110] along [100], in 30.5 Å² and 68 atoms; the film is strained by −1.4% and −2.8% in the plane and +2.1% along its normal", "values": {"valence_offset_eV": 0.33, "conduction_offset_eV": 1.2, "work_of_separation_J_per_m2": 0.6, "shortest_distance_across_A": 2.87, "interface_dipole_eV": -0.27, "alignment": "staggered (type II), with the lower conduction edge in PdS₂ and the higher valence edge in InGaP₂"}, "standard_errors": {}, "definitions": {"valence_offset_eV": "The film's valence edge less the substrate's.", "conduction_offset_eV": "The film's conduction edge less the substrate's.", "work_of_separation_J_per_m2": "The energy to part the interface into two relaxed slabs, with the film still strained.", "shortest_distance_across_A": "The shortest distance between an atom of the substrate and one of the film.", "interface_dipole_eV": "How far joining raises the film's levels against the substrate's, from where a common vacuum level puts them."}, "search": ["the learned potential PET-MAD, with D3's dispersion, relaxed 32 placings of 2 pairs of endings, and has a work of separation of 0.67 J/m² for this one", "PdS₂ ends, before relaxing and in one cell of its face, in S₂, Pd₂ at 0.6 Å, S₂ at 1.2 Å", "InGaP₂(001) is made neutral by a partly filled outer plane, and ends, before relaxing and in 2 cells of its face, in In, P₂ at 1.5 Å, Ga₂ at 2.9 Å", "InGaP₂'s indices are on its ordered cell's axes, and its (001) is the (100) face of its parent zincblende"], "other_endings": ["in the same DFT with InGaP₂ ending in Ga, P₂ at 1.3 Å, In₂ at 2.9 Å, which ranks 0.07 J/m² behind: valence offset +0.31 eV, conduction offset +1.18 eV, dipole +0.18 eV and work of separation 0.48 J/m², with a bare ionisation energy of 5.22 eV for InGaP₂ and Ga–Pd nearest across (its joined cell's furthest atom, of Ga, moved 0.83 Å)"], "bonding": "shortest distance across 2.87 Å (In–Pd, the film's atom first); contacts within 1.17 times their covalent radii and 0.7 Å of both atoms' shortest: In–Pd 3.3 per nm² at 2.87 Å", "structure": {"cell_A": [[5.48, 0.0, 0.0], [0.0, 5.559, 0.0], [0.0, 0.0, 57.6]], "symbols": "S S Pd Pd S S S S Pd Pd S S S S Pd Pd S S S S Pd Pd S S S S Pd Pd S S S S Pd Pd S S In P P Ga Ga P P In In P P Ga Ga P P In In P P Ga Ga P P In In P P Ga Ga P P In", "substrate_atoms": 36, "positions_from_the_learned_potential_A": [[4.91, 4.93, 7.08], [3.31, 2.15, 7.08], [2.75, 5.54, 7.72], [5.47, 2.76, 7.72], [0.58, 0.6, 8.31], [2.16, 3.38, 8.31], [3.32, 0.61, 10.82], [4.9, 3.39, 10.82], [0.0, 0.0, 11.42], [2.74, 2.78, 11.42], [2.17, 4.95, 12.04], [0.57, 2.17, 12.04], [4.91, 4.95, 14.58], [3.31, 2.17, 14.58], [2.74, 0.0, 15.2], [0.0, 2.78, 15.2], [0.57, 0.61, 15.81], [2.17, 3.39, 15.81], [3.31, 0.61, 18.35], [4.91, 3.39, 18.35], [0.0, 0.0, 18.97], [2.74, 2.78, 18.97], [2.17, 4.95, 19.58], [0.57, 2.17, 19.58], [4.91, 4.95, 22.12], [3.31, 2.17, 22.12], [2.74, 5.56, 22.73], [0.0, 2.78, 22.73], [0.58, 0.62, 23.35], [2.16, 3.4, 23.36], [3.34, 0.73, 25.84], [4.92, 3.51, 25.81], [0.02, 0.12, 26.45], [2.75, 2.93, 26.43], [2.18, 5.09, 27.08], [0.57, 2.29, 27.09], [0.96, 0.45, 50.52], [4.8, 2.13, 50.14], [2.63, 4.36, 50.14], [0.98, 3.24, 48.74], [3.72, 0.46, 48.73], [2.33, 1.84, 47.37], [5.1, 4.64, 47.37], [0.97, 0.46, 45.8], [3.71, 3.24, 45.8], [5.08, 1.85, 44.22], [2.34, 4.63, 44.22], [0.98, 3.24, 42.88], [3.72, 0.46, 42.88], [2.35, 1.85, 41.55], [5.09, 4.63, 41.55], [0.97, 0.46, 39.97], [3.71, 3.24, 39.97], [5.08, 1.85, 38.39], [2.34, 4.63, 38.39], [0.98, 3.24, 37.05], [3.72, 0.46, 37.05], [2.35, 1.85, 35.72], [5.09, 4.63, 35.72], [0.97, 0.46, 34.14], [3.71, 3.24, 34.14], [5.08, 1.86, 32.57], [2.36, 4.62, 32.58], [0.97, 3.26, 31.21], [3.73, 0.45, 31.22], [2.09, 1.59, 29.9], [5.32, 4.87, 29.82], [3.69, 3.22, 29.07]], "relaxed_positions_A": [[4.91, 4.93, 7.08], [3.31, 2.15, 7.08], [2.75, 5.54, 7.72], [5.47, 2.76, 7.72], [0.58, 0.6, 8.31], [2.16, 3.38, 8.31], [3.32, 0.61, 10.82], [4.9, 3.39, 10.82], [0.0, 0.0, 11.42], [2.74, 2.78, 11.42], [2.17, 4.95, 12.04], [0.57, 2.17, 12.04], [4.91, 4.95, 14.58], [3.31, 2.17, 14.58], [2.74, 0.0, 15.2], [0.0, 2.78, 15.2], [0.57, 0.61, 15.81], [2.17, 3.39, 15.81], [3.31, 0.61, 18.35], [4.91, 3.39, 18.35], [0.0, 0.0, 18.97], [2.74, 2.78, 18.97], [2.17, 4.95, 19.58], [0.57, 2.17, 19.58], [4.91, 4.95, 22.12], [3.31, 2.17, 22.12], [2.74, 5.56, 22.74], [-0.0, 2.78, 22.74], [0.58, 0.62, 23.36], [2.16, 3.39, 23.36], [3.29, 0.73, 25.85], [4.87, 3.52, 25.81], [-0.04, 0.13, 26.49], [2.7, 2.93, 26.45], [2.13, 5.1, 27.1], [0.51, 2.3, 27.12], [1.0, 0.45, 50.5], [4.84, 2.13, 50.12], [2.67, 4.35, 50.12], [1.02, 3.23, 48.72], [3.76, 0.46, 48.7], [2.37, 1.83, 47.35], [5.14, 4.63, 47.35], [1.01, 0.46, 45.78], [3.75, 3.24, 45.78], [5.12, 1.85, 44.19], [2.38, 4.63, 44.19], [1.02, 3.23, 42.86], [3.76, 0.45, 42.86], [2.39, 1.84, 41.53], [5.13, 4.62, 41.53], [1.01, 0.46, 39.95], [3.75, 3.24, 39.95], [5.12, 1.85, 38.37], [2.38, 4.63, 38.37], [1.02, 3.23, 37.03], [3.76, 0.45, 37.03], [2.39, 1.84, 35.7], [5.13, 4.62, 35.7], [1.01, 0.46, 34.12], [3.75, 3.24, 34.12], [5.12, 1.86, 32.54], [2.39, 4.61, 32.55], [1.01, 3.25, 31.19], [3.76, 0.44, 31.2], [2.12, 1.58, 29.85], [5.37, 4.89, 29.8], [3.77, 3.2, 29.09]], "largest_force_eV_per_A": 0.024}, "notes_on_the_results": {"warnings": ["InGaP₂'s bare levels, and so the dipole, are those of its partly filled plane, and may be far from a real surface's. So may the line-up, where the crystals hardly bond."]}, "run_times": ["structure search with the learned potential PET-MAD and D3 (68 atoms): 166 s on 16 vCPUs (AMD EPYC).", "r²SCAN+rVV10 potentials and edges of a bulk crystal in our DFT code, 2 runs (4 to 12 atoms): 5 s each on 16 vCPUs (AMD EPYC).", "HSE06 band edges of a bulk crystal in our DFT code, 2 runs (4 to 12 atoms): 8 s each on 16 vCPUs (AMD EPYC).", "r²SCAN+rVV10 relaxation of a slab in our DFT code, 5 runs (32 to 68 atoms): 32 to 195 s each on 16 vCPUs (AMD EPYC, Intel Xeon).", "r²SCAN+rVV10 single point of a slab in our DFT code, 5 runs (32 to 68 atoms): 12 to 104 s each on 16 vCPUs (AMD EPYC, Intel Xeon)."]}